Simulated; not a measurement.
{"material": "P6₂22 NbGe₂(10-10) on Cmcm Sr₂Ta₂O₇(010)", "family": "metals on semiconductors and insulators", "design": {"substrate": "Sr2Ta2O7", "film": "NbGe2", "fit": 1}, "method": "One abrupt interface between two stoichiometric slabs in vacuum, at 0 K, with the film strained to the substrate. Indices are on the axes of each space group's standard setting. Each crystal was relaxed beforehand in r²SCAN+rVV10 in VASP. The learned potential PET-MAD ranked its faces and endings, and with D3 chose the arrangement, and but for magnetic metals and some other magnets set the film's thinning and inner displacements and each slab's far face, which DFT holds as they are. r²SCAN+rVV10 in our DFT code (PAW, 480 eV, dipole correction) relaxed up to 6 Å on each side of the interface, and the same atoms of each slab alone, for up to three pairs of endings. The values are those of the pair with the highest work of separation less the cost of its two cuts, which is the potential's less what the bare slabs gain in DFT. Band edges are those of the unstrained bulk crystals in HSE06, plus any spin–orbit shift from r²SCAN in VASP, lined up by the atoms' potentials in each slab's middle, and followed to the interface along any field there.", "check_against_measurements": {"summary": "The barriers were compared with published measurements on 249 pairs, whatever face was measured and with a pair's two barriers related by its measured gap, and were 0.45 eV off for electrons and 0.53 for holes (root mean square), with the largest misses on wide gaps. Their differences between two substrates under one metal beat predicting none, though for electrons only narrowly without the gaps of over 5 eV, but those between two metals on one substrate didn't: they were 0.44 eV off against 0.38, though 70% of those measured at 0.2 eV or more had the right sign. The works were compared with those of 62 pairs, mostly from liquid drops on ceramics or glass and then raised by 28% (the median by which the solid metals' calculated surface energies exceed their liquids' measured surface tensions), and were 0.76 J/m² too high on average, most of all on nitrides, SiC and diamond, and their differences were worse than predicting none (1.04 against 0.54 J/m²). The dipole is unchecked. Where two metals' barriers were calculated to differ by 0.65 eV or more, the measured difference was typically a third of that, so a ranking of metals is the calculation's, and may not hold in real contacts. The 25 electron barriers that were calculated at 0.6 eV or less, with 1.5 eV or more for holes, were 0.5 eV too low on average. About a fifth of the library was added after this comparison: most of its magnets, ordered alloys and semimetals, every crystal of over 24 atoms, and those with Pr, Nd or a noble gas. Eleven electron barriers with those metals, seven of them Cr's, were then 0.77 eV off, or 0.43 without Cr on BN, which was 2.2 eV too low. Three more were stopped unfinished.", "properties": {"electron barrier": {"bar": "missed, with an error in a change of substrate of 0.63 eV, against a bar of 0.40 and 1.31 for predicting no change", "least_change_taken_as_resolved": "0.65 eV"}, "hole barrier": {"bar": "missed, with an error in a change of substrate of 0.80 eV, against a bar of 0.40 and 1.71 for predicting no change", "least_change_taken_as_resolved": "0.8 eV"}}, "failed": {"a barrier's change between two metals on one substrate": "an error of 0.44 eV, against a bar of 0.40 and 0.38 for predicting no change", "work of separation": "an error in a change of 1.04 J/m², against a bar of 0.45 and 0.54 for predicting no change"}}, "known_limit": "Against measurements of liquid metals on crystals with a gap, this method's works of separation did worse than predicting no change. They are those of ideal, clean faces, and can be many times the measured ones, above all on diamond, SiC and nitrides. Our DFT code often warns that a k-mesh, which is shifted off Γ, lacks the crystal's symmetry. For 107 bulk crystals with that warning, the HSE06 gaps were within 0.1 eV of VASP's. Its effect on the slabs is untested.", "warnings": ["Nothing tests how far the two crystals would react in time, or whether this interface could be grown. Other faces, endings or oxygen contents can give very different values."], "caution": "Some of these results are doubtful; see the notes after them.", "substrate": {"formula": "Sr2Ta2O7", "space_group": "Cmcm", "lattice_lengths_A": [3.955, 27.185, 5.689], "face": "(010)", "cells_in_the_ending": 1, "outer_planes_before_relaxing": "SrO₂, TaO at 1.6 Å", "on_the_relaxed_bare_face": "each element's outermost atom lies at a depth of 0.0 Å for O, 0.4 Å for Sr and 1.2 Å for Ta", "hse06_gap_eV": 4.36, "r2scan_rvv10_gap_without_spin_orbit_coupling_eV": 3.43, "spin_orbit_coupling_included": true, "bare_ionisation_energy_eV": 7.56, "bare_electron_affinity_eV": 3.2}, "film": {"formula": "NbGe2", "space_group": "P6_222", "lattice_lengths_A": [4.957, 4.957, 6.768], "face": "(10-10)", "cells_in_the_ending": 1, "outer_planes_before_relaxing": "Nb, Ge₂ at 0.7 Å, Ge at 1.4 Å, Nb₂ at 2.1 Å", "on_the_relaxed_bare_face": "each element's outermost atom lies at a depth of 0.0 Å for Nb and 0.2 Å for Ge", "note": "The lattice lengths are the unstrained crystal's, and the bare levels the strained film's.", "bare_work_function_eV": 3.82}, "fit": "2 cells of NbGe₂(10-10) on 3 of Sr₂Ta₂O₇(010), with [0001] along [10-1], in 67.5 Å² and 186 atoms; the film is strained by +2.5% and −1.9% in the plane and −0.1% along its normal", "values": {"electron_barrier_eV": -0.01, "hole_barrier_eV": 4.37, "work_of_separation_J_per_m2": 1.05, "shortest_distance_across_A": 2.24, "interface_dipole_eV": 0.63}, "standard_errors": {"electron_barrier_eV": 0.2, "hole_barrier_eV": 0.2, "interface_dipole_eV": 0.2}, "definitions": {"electron_barrier_eV": "The substrate's conduction edge less the Fermi level.", "hole_barrier_eV": "The Fermi level less the substrate's valence edge.", "work_of_separation_J_per_m2": "The energy to part the interface into two relaxed slabs, with the film still strained.", "shortest_distance_across_A": "The shortest distance between an atom of the substrate and one of the film.", "interface_dipole_eV": "How far joining raises the film's levels against the substrate's, from where a common vacuum level puts them.", "standard_errors": "Rough allowances for tied endings, a field in a slab, charge in r²SCAN's bands or a semimetal's gap on the k-mesh. They aren't statistical, and leave out the method's own error."}, "search": ["the learned potential PET-MAD, with D3's dispersion, relaxed 32 placings of 2 pairs of endings, and has a work of separation of 1.37 J/m² for this one", "Sr₂Ta₂O₇ ends, before relaxing and in one cell of its face, in SrO₂, TaO at 1.6 Å", "NbGe₂ ends, before relaxing and in one cell of its face, in Nb, Ge₂ at 0.7 Å, Ge at 1.4 Å, Nb₂ at 2.1 Å", "NbGe₂ is chiral, and the search may have laid it in either hand"], "other_endings": ["in the same DFT with NbGe₂ ending in Ge₂, Ge at 0.7 Å, Nb₂ at 1.4 Å, Ge at 2.2 Å, which ranks 0.53 J/m² behind: electron barrier 0.07 eV, hole barrier 4.29 eV, dipole +1.31 eV and work of separation 0.53 J/m², with a bare work function of 4.58 eV for NbGe₂ and Ge–O nearest across (its joined cell's furthest atom, of Sr, moved 0.86 Å; less sure, for charge in r²SCAN's own bands)"], "bonding": "shortest distance across 2.24 Å (Nb–O, the film's atom first); contacts within 1.17 times their covalent radii and 0.7 Å of both atoms' shortest: Nb–O 5.9 per nm² at 2.24–2.28 Å, Ge–Sr 5.9 per nm² at 3.13–3.51 Å", "structure": {"cell_A": [[3.955, 5.689, 0.0], [-7.91, 5.689, 0.0], [0.0, 0.0, 51.84]], "symbols": "Sr O O Ta O O O Ta Sr O O O O Sr Ta O O O Ta O O Sr Sr O O Ta O O O Ta Sr O O O O Sr Ta O O O Ta O O Sr Sr O O Ta O O O Ta Sr O O O O Sr Ta O O O Ta O O Sr Sr O O Ta O O O Ta Sr O O O O Sr Ta O O O Ta O O Sr Sr O O Ta O O O Ta Sr O O O O Sr Ta O O O Ta O O Sr Sr O O Ta O O O Ta Sr O O O O Sr Ta O O O Ta O O Sr Ge Ge Ge Nb Nb Ge Ge Ge Nb Ge Ge Ge Nb Nb Ge Ge Ge Nb Ge Ge Ge Nb Nb Ge Ge Ge Nb Ge Ge Ge Nb Nb Ge Ge Ge Nb Ge Ge Ge Nb Nb Ge Ge Ge Nb Ge Ge Ge Nb Nb Ge Ge Ge Nb", "substrate_atoms": 132, "positions_from_the_learned_potential_A": [[-3.95, 9.95, 7.26], [-1.98, 8.55, 6.76], [-1.98, 5.66, 6.77], [-1.98, 7.11, 7.87], [-3.95, 7.11, 8.24], [-1.98, 8.51, 9.6], [-1.98, 5.72, 9.6], [-5.93, 4.27, 10.83], [-3.95, 7.11, 10.84], [-3.95, 9.96, 11.04], [-1.98, 8.53, 12.32], [-1.98, 5.69, 12.32], [-0.0, 7.11, 13.6], [-3.95, 4.27, 13.77], [-1.98, 7.11, 13.82], [-1.98, 8.58, 15.02], [-5.93, 5.64, 15.02], [-3.95, 4.27, 16.38], [-1.98, 9.96, 16.67], [-1.98, 8.6, 17.94], [-5.93, 5.63, 17.94], [-0.0, 7.11, 18.11], [-1.98, 9.96, 20.12], [-3.95, 8.47, 20.29], [-3.95, 5.75, 20.29], [-3.95, 7.11, 21.56], [-1.98, 7.11, 21.85], [-0.0, 8.49, 23.21], [-0.0, 5.74, 23.21], [-3.95, 9.96, 24.41], [-1.98, 7.11, 24.46], [-5.93, 4.27, 24.63], [-3.95, 8.53, 25.91], [-3.95, 5.69, 25.91], [-1.96, 7.07, 27.22], [-5.92, 4.29, 27.33], [-3.94, 7.11, 27.36], [-3.72, 8.51, 28.69], [3.72, 5.71, 28.69], [-6.0, 4.74, 29.89], [-3.95, 9.96, 30.28], [-0.56, 8.67, 31.47], [-3.88, 5.87, 31.24], [-1.94, 6.96, 30.27], [0.0, 4.26, 7.26], [1.98, 2.86, 6.76], [-5.93, 5.66, 6.77], [-5.93, 7.11, 7.87], [0.0, 1.42, 8.24], [-5.94, 8.51, 9.6], [-5.93, 5.72, 9.6], [1.98, 4.27, 10.83], [0.01, 1.42, 10.84], [0.0, 4.27, 11.04], [1.98, 2.84, 12.32], [-5.93, 5.69, 12.32], [-3.95, 7.11, 13.6], [-3.95, 9.96, 13.77], [-5.93, 7.11, 13.82], [1.98, 2.89, 15.02], [1.98, 5.64, 15.02], [-3.95, 9.96, 16.38], [1.98, 4.27, 16.67], [1.98, 2.91, 17.94], [1.98, 5.63, 17.94], [-3.95, 7.11, 18.11], [1.98, 4.27, 20.12], [0.0, 2.78, 20.29], [0.0, 0.06, 20.29], [-0.0, 1.42, 21.56], [-5.93, 7.11, 21.85], [-3.95, 8.49, 23.21], [-3.95, 5.74, 23.21], [0.0, 4.27, 24.41], [-5.93, 7.11, 24.46], [1.98, 4.27, 24.63], [-0.0, 2.84, 25.91], [0.0, 0.0, 25.91], [-5.93, 7.11, 27.32], [1.97, 4.24, 27.34], [-0.01, 1.43, 27.35], [-0.12, 2.94, 28.55], [0.06, 5.71, 28.71], [2.04, 3.8, 29.9], [0.09, 4.18, 30.26], [-3.37, 8.67, 31.52], [3.37, 5.55, 31.52], [-5.93, 7.11, 31.27], [-3.95, 4.26, 7.26], [-1.98, 2.86, 6.76], [1.98, 5.66, 6.77], [1.98, 7.11, 7.87], [0.0, 7.11, 8.24], [-1.98, 2.82, 9.6], [1.98, 5.72, 9.6], [-1.97, 4.27, 10.83], [0.01, 7.11, 10.84], [-3.95, 4.27, 11.04], [-1.98, 2.84, 12.32], [1.98, 5.69, 12.32], [-0.0, 1.42, 13.6], [-0.0, 4.27, 13.77], [-1.98, 1.42, 13.82], [-1.98, 2.89, 15.02], [-1.98, 5.64, 15.02], [-0.0, 4.27, 16.38], [-1.98, 4.27, 16.67], [-1.98, 2.91, 17.94], [-1.98, 5.63, 17.94], [-0.0, 1.42, 18.11], [-1.98, 4.27, 20.12], [0.0, 8.47, 20.29], [0.0, 5.75, 20.29], [-0.0, 7.11, 21.56], [-1.98, 1.42, 21.85], [-0.0, 2.8, 23.21], [-0.0, 0.05, 23.21], [-3.95, 4.27, 24.41], [-1.98, 1.42, 24.46], [-1.98, 4.27, 24.63], [0.0, 8.53, 25.91], [-0.0, 5.69, 25.91], [-2.0, 1.47, 27.22], [-1.97, 4.27, 27.32], [0.0, 7.11, 27.32], [-0.06, 8.51, 28.72], [-3.83, 5.6, 28.55], [-1.98, 4.26, 30.09], [-4.04, 4.35, 30.26], [-0.08, 2.67, 31.24], [0.56, 5.55, 31.48], [-2.0, 1.57, 30.25], [1.86, 3.06, 45.08], [-1.84, 2.63, 45.08], [1.99, 5.68, 44.47], [-0.28, 4.5, 43.72], [0.3, 1.19, 43.72], [0.01, 7.11, 43.15], [-1.66, 2.62, 42.33], [1.68, 3.08, 42.33], [1.98, 5.69, 41.58], [-0.35, 4.53, 40.92], [0.36, 1.16, 40.92], [0.0, 7.11, 40.27], [1.64, 3.08, 39.48], [-1.64, 2.62, 39.48], [1.98, 5.69, 38.74], [0.31, 1.21, 38.03], [-0.32, 4.48, 38.03], [0.0, 7.12, 37.37], [1.64, 3.11, 36.63], [-1.64, 2.56, 36.6], [1.97, 5.69, 35.96], [-0.37, 4.49, 35.25], [0.35, 1.19, 35.27], [0.01, 7.12, 34.36], [-1.55, 2.49, 33.69], [1.52, 3.17, 33.84], [1.97, 5.63, 33.16], [-2.09, 5.9, 45.08], [-5.8, 5.48, 45.08], [-1.97, 8.53, 44.47], [-4.24, 7.34, 43.72], [-3.66, 4.04, 43.72], [-3.95, 9.96, 43.15], [-5.61, 5.46, 42.33], [-2.28, 5.92, 42.33], [-1.97, 8.54, 41.58], [-4.3, 7.38, 40.92], [-3.59, 4.0, 40.92], [-3.95, 9.96, 40.27], [-2.31, 5.93, 39.48], [-5.59, 5.46, 39.48], [-1.97, 8.54, 38.74], [-3.63, 4.05, 38.03], [-4.26, 7.33, 38.03], [-3.95, 9.96, 37.37], [-2.31, 5.97, 36.61], [-5.59, 5.42, 36.63], [-1.96, 8.53, 35.96], [-4.29, 7.35, 35.27], [-3.58, 4.05, 35.26], [-3.95, 9.96, 34.41], [-5.46, 5.38, 33.83], [-2.39, 6.06, 33.69], [-1.96, 8.6, 33.16]], "relaxed_positions_A": [[-3.95, 9.95, 7.26], [-1.98, 8.55, 6.76], [-1.98, 5.66, 6.77], [-1.98, 7.11, 7.87], [-3.95, 7.11, 8.24], [-1.98, 8.51, 9.6], [-1.98, 5.72, 9.6], [-5.93, 4.27, 10.83], [-3.95, 7.11, 10.84], [-3.95, 9.96, 11.04], [-1.98, 8.53, 12.32], [-1.98, 5.69, 12.32], [0.0, 7.11, 13.6], [-3.95, 4.27, 13.77], [-1.98, 7.11, 13.82], [-1.98, 8.58, 15.02], [-5.93, 5.64, 15.02], [-3.95, 4.27, 16.38], [-1.98, 9.96, 16.67], [-1.98, 8.6, 17.94], [-5.93, 5.63, 17.94], [0.0, 7.11, 18.11], [-1.98, 9.96, 20.12], [-3.95, 8.47, 20.29], [-3.95, 5.75, 20.29], [-3.95, 7.11, 21.56], [-1.98, 7.11, 21.85], [0.0, 8.49, 23.21], [0.0, 5.74, 23.21], [-3.95, 9.96, 24.41], [-1.98, 7.11, 24.46], [-5.93, 4.27, 24.63], [-3.95, 8.53, 25.91], [-3.95, 5.69, 25.91], [-1.96, 7.06, 27.22], [-5.93, 4.3, 27.37], [-3.94, 7.11, 27.37], [-3.72, 8.52, 28.69], [3.73, 5.7, 28.69], [-5.99, 4.73, 29.92], [-3.95, 9.96, 30.31], [-0.53, 8.66, 31.48], [-3.88, 5.85, 31.28], [-1.93, 6.95, 30.35], [0.0, 4.26, 7.26], [1.98, 2.86, 6.76], [-5.93, 5.66, 6.77], [-5.93, 7.11, 7.87], [0.0, 1.42, 8.24], [-5.94, 8.51, 9.6], [-5.93, 5.72, 9.6], [1.98, 4.27, 10.83], [0.01, 1.42, 10.84], [0.0, 4.27, 11.04], [1.98, 2.84, 12.32], [-5.93, 5.69, 12.32], [-3.95, 7.11, 13.6], [-3.95, 9.96, 13.77], [-5.93, 7.11, 13.82], [1.98, 2.89, 15.02], [1.98, 5.64, 15.02], [-3.95, 9.96, 16.38], [1.98, 4.27, 16.67], [1.98, 2.91, 17.94], [1.98, 5.63, 17.94], [-3.95, 7.11, 18.11], [1.98, 4.27, 20.12], [0.0, 2.78, 20.29], [0.0, 0.06, 20.29], [0.0, 1.42, 21.56], [-5.93, 7.11, 21.85], [-3.95, 8.49, 23.21], [-3.95, 5.74, 23.21], [0.0, 4.27, 24.41], [-5.93, 7.11, 24.46], [1.98, 4.27, 24.63], [0.0, 2.84, 25.91], [0.0, 0.0, 25.91], [-5.93, 7.11, 27.35], [1.97, 4.24, 27.37], [-0.01, 1.42, 27.37], [-0.11, 2.94, 28.56], [0.07, 5.7, 28.71], [2.04, 3.8, 29.92], [0.09, 4.19, 30.28], [-3.39, 8.66, 31.52], [3.4, 5.57, 31.52], [-5.93, 7.11, 31.28], [-3.95, 4.26, 7.26], [-1.98, 2.86, 6.76], [1.98, 5.66, 6.77], [1.98, 7.11, 7.87], [0.0, 7.11, 8.24], [-1.98, 2.82, 9.6], [1.98, 5.72, 9.6], [-1.97, 4.27, 10.83], [0.01, 7.11, 10.84], [-3.95, 4.27, 11.04], [-1.98, 2.84, 12.32], [1.98, 5.69, 12.32], [0.0, 1.42, 13.6], [0.0, 4.27, 13.77], [-1.98, 1.42, 13.82], [-1.98, 2.89, 15.02], [-1.98, 5.64, 15.02], [0.0, 4.27, 16.38], [-1.98, 4.27, 16.67], [-1.98, 2.91, 17.94], [-1.98, 5.63, 17.94], [0.0, 1.42, 18.11], [-1.98, 4.27, 20.12], [0.0, 8.47, 20.29], [0.0, 5.75, 20.29], [0.0, 7.11, 21.56], [-1.98, 1.42, 21.85], [0.0, 2.8, 23.21], [0.0, 0.05, 23.21], [-3.95, 4.27, 24.41], [-1.98, 1.42, 24.46], [-1.98, 4.27, 24.63], [0.0, 8.53, 25.91], [0.0, 5.69, 25.91], [-2.0, 1.47, 27.22], [-1.98, 4.27, 27.36], [0.0, 7.11, 27.34], [-0.07, 8.53, 28.71], [-3.84, 5.59, 28.56], [-1.98, 4.27, 30.09], [-4.04, 4.35, 30.28], [-0.07, 2.69, 31.28], [0.53, 5.57, 31.48], [-2.02, 1.59, 30.35], [1.86, 3.06, 45.12], [-1.84, 2.63, 45.12], [1.99, 5.68, 44.5], [-0.29, 4.49, 43.75], [0.29, 1.19, 43.75], [0.01, 7.11, 43.19], [-1.66, 2.62, 42.36], [1.67, 3.07, 42.37], [1.98, 5.69, 41.61], [-0.35, 4.53, 40.95], [0.36, 1.16, 40.96], [0.0, 7.11, 40.3], [1.64, 3.08, 39.52], [-1.64, 2.61, 39.52], [1.98, 5.69, 38.77], [0.33, 1.21, 38.06], [-0.34, 4.48, 38.06], [0.0, 7.11, 37.39], [1.62, 3.13, 36.63], [-1.62, 2.55, 36.62], [1.96, 5.69, 36.01], [-0.41, 4.51, 35.24], [0.36, 1.16, 35.25], [0.0, 7.11, 34.41], [-1.52, 2.48, 33.7], [1.45, 3.17, 33.82], [1.97, 5.64, 33.25], [-2.09, 5.9, 45.12], [-5.8, 5.48, 45.12], [-1.97, 8.53, 44.5], [-4.24, 7.34, 43.75], [-3.66, 4.04, 43.75], [-3.95, 9.95, 43.19], [-5.62, 5.46, 42.36], [-2.28, 5.92, 42.37], [-1.98, 8.54, 41.61], [-4.3, 7.38, 40.95], [-3.59, 4.0, 40.96], [-3.95, 9.96, 40.3], [-2.31, 5.93, 39.52], [-5.59, 5.46, 39.52], [-1.97, 8.54, 38.77], [-3.61, 4.06, 38.06], [-4.28, 7.33, 38.06], [-3.95, 9.96, 37.38], [-2.33, 5.99, 36.62], [-5.57, 5.41, 36.63], [-1.96, 8.54, 36.01], [-4.32, 7.38, 35.25], [-3.54, 4.03, 35.25], [-3.95, 9.96, 34.46], [-5.4, 5.36, 33.82], [-2.43, 6.06, 33.7], [-1.96, 8.59, 33.25]], "largest_force_eV_per_A": 0.027}, "notes_on_the_results": {"warnings": ["The Fermi level has reached r²SCAN's own conduction band, whose carriers hold it back, so the barriers are less sure. The edges are read just behind the relaxed atoms.", "A negative barrier's size isn't reliable, since the edges were corrected after the charge had settled, and the k-mesh misses the band's extremum. It means that there is little or no barrier, and that the other is about the gap.", "The joined cell has rearranged, moving an atom of Sr in Sr₂Ta₂O₇ by 1.4 Å, and another search could end elsewhere."]}, "run_times": ["structure search with the learned potential PET-MAD and D3 (186 atoms): 439 s on 16 vCPUs (AMD EPYC).", "r²SCAN+rVV10 potentials and edges of a bulk crystal in our DFT code (22 atoms): 7 s on 16 vCPUs (AMD EPYC).", "HSE06 band edges of a bulk crystal in our DFT code (22 atoms): 16 s on 60 vCPUs (Intel Xeon).", "r²SCAN+rVV10 relaxation of a slab in our DFT code, 5 runs (54 to 186 atoms): 31 to 776 s each on 16 vCPUs (AMD EPYC, Intel Xeon).", "r²SCAN+rVV10 single point of a slab in our DFT code, 2 runs (186 atoms): 386 to 446 s each on 60 vCPUs (Intel Xeon).", "r²SCAN+rVV10 single point of a slab in our DFT code, 3 runs (54 to 132 atoms): 57 to 214 s each on 16 vCPUs (Intel Xeon)."]}